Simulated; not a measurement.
{"formula": "Cu3Mn4S8", "space_group": "Cm", "property": "orbital make-up of the electronic states", "method": {"name": "r²SCAN, with Löwdin's projections of the states", "program": "our DFT code", "known_error": "In our tests on 61 crystals, our DFT code and VASP agreed within 0.05 eV on a centre and 1 point on a share nine times in ten, but another choice of orbitals often changes a share by 10 to 60% of itself, and typically moves a centre by 0.1 eV, or by 0.3 for an early metal's d and 0.7 for a metal's p."}, "notes": ["Our DFT code projects the states on free atoms' orbitals, made orthogonal by Löwdin's method, and our own script averages over energy, so counts and shares are approximate.", "A shell's centre is the mean energy of the middle 80% of its filled states, over all its element's atoms, and its marks are the means around their 10% and 90% points. Its count includes its share of the bonds, so a formally empty shell has one too.", "Energies are from the Fermi level, and states are counted down to −12 eV, or −17 for S 3p. A shell may have gaps between its marks, so its centre is a mean and needn't be a level. Weight in a distant band can pull a mark far out, and the centre too.", "Densities of states are of both spins, and are converged to about 5%, except beside narrow peaks and in dips. Those at the Fermi level are averaged over about 0.1 eV, so beside a steep edge they take in its tail.", "The rest of the states lies in shells that aren't named, such as most elements' outer s, or in no orbital, as between the atoms. Most metals' empty p shells aren't projected on, so their neighbours' counts and shares take in part of that weight.", "The remaining notes are on the crystal's structure and ground state.", "Without a U, r²SCAN can turn an insulating sulfide or selenide with moments into a metal, as r²SCAN did GaV₄S₈ in our tests, though most such metals had no gap in HSE06 either.", "r²SCAN can give a metal moments that are too large, or that the real one lacks, and can choose the wrong order."], "caution": "The crystal's structure or ground state is in some doubt; see the notes after the results.", "structure": {"cell": {"a": 13.148, "b": 6.791, "c": 6.96, "beta": 121.17}, "sites": [["Cu", "2a", 0, 0, 0], ["Cu", "4b", 0.2436, 0.261, 0.4892], ["Mn", "2a", 0.3365, 0, 0.0766], ["Mn", "2a", 0.8046, 0, 0.0466], ["Mn", "4b", 0.0668, 0.2521, 0.5749], ["S", "2a", 0.1091, 0, 0.3778], ["S", "2a", 0.1087, 0, 0.8399], ["S", "2a", 0.5907, 0, 0.8269], ["S", "2a", 0.5928, 0, 0.3586], ["S", "4b", 0.3494, 0.2553, 0.3236], ["S", "4b", 0.3562, 0.257, 0.8681]], "relaxed_in": "r²SCAN", "starting_structure": "a guess, made by putting other elements into another crystal's structure, and relaxing or resizing it with learned potentials"}, "values": {"filled_shells": {"Cu 3d": {"electrons_per_atom": 9.6, "centre_eV": -2.47, "lower_mark_eV": -4.3, "upper_mark_eV": -1.1}, "Mn 3d": {"electrons_per_atom": 5.3, "centre_eV": -3.47, "lower_mark_eV": -5.1, "upper_mark_eV": -1.6}, "S 3p": {"electrons_per_atom": 4.8, "centre_eV": -3.66, "lower_mark_eV": -5.8, "upper_mark_eV": -1.0}}, "states_at_the_fermi_level_per_eV_per_atom": 0.23, "mean_states_per_eV_per_atom_in_ranges_from_the_fermi_level": {"−1.5 to 0 eV": 0.64, "−0.3 to 0 eV": 0.33, "0 to 0.3 eV": 0.19, "0 to 1.5 eV": 0.37}, "shares_at_the_fermi_level_percent": {"S 3p": 57, "Cu 3d": 22, "Mn 3d": 16, "the rest": 4}, "states_at_the_fermi_level_per_eV_per_atom_of_its_element": {"Cu 3d": 0.26, "Mn 3d": 0.14, "S 3p": 0.25}}, "ground_state": {"method": "r²SCAN", "program": "our DFT code", "energy_above_hull_meV_per_atom": 42, "magnetic_order": "ferromagnetic", "kind_of_order_is_decided_in_this_method": false}, "notes_on_the_results": {"notes": ["Within 1.5 eV of the Fermi level the density of states, per eV and atom and averaged over about 0.1 eV, is highest (0.96) at −1.35 eV. Within 1.5 eV of the Fermi level it is lowest (0.19) at +0.20 eV.", "The remaining notes are on the crystal's structure and ground state.", "The crystal's relaxation began in space group R3m with 15 atoms in the primitive cell, and didn't keep that symmetry.", "The magnetic order is undecided, since the lowest states are too close to rank with confidence."]}, "run_times": {"this_property": ["Our DFT code, r²SCAN single point with density of states (15 atoms, 294 k-points, 1,584-point k-mesh for the density of states, spin-polarised): 6.5 min on 16 vCPUs (Intel Xeon)."]}}